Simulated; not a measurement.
{"material": "Fm-3m LaSb(100) on Pbam Ca₂SnO₄(101)", "family": "metals on semiconductors and insulators", "design": {"substrate": "Ca2SnO4", "film": "LaSb", "fit": 1}, "method": "One abrupt interface between two stoichiometric slabs in vacuum, at 0 K, with the film strained to the substrate. Indices are on the axes of each space group's standard setting. Each crystal was relaxed beforehand in r²SCAN+rVV10 in VASP. The learned potential PET-MAD ranked its faces and endings, and with D3 chose the arrangement, and but for magnetic metals and some other magnets set the film's thinning and inner displacements and each slab's far face, which DFT holds as they are. r²SCAN+rVV10 in our DFT code (PAW, 480 eV, dipole correction) relaxed up to 6 Å on each side of the interface, and the same atoms of each slab alone, for up to three pairs of endings. The values are those of the pair with the highest work of separation less the cost of its two cuts, which is the potential's less what the bare slabs gain in DFT. Band edges are those of the unstrained bulk crystals in HSE06, plus any spin–orbit shift from r²SCAN in VASP, lined up by the atoms' potentials in each slab's middle, and followed to the interface along any field there.", "check_against_measurements": {"summary": "The barriers were compared with published measurements on 249 pairs, whatever face was measured and with a pair's two barriers related by its measured gap, and were 0.45 eV off for electrons and 0.53 for holes (root mean square), with the largest misses on wide gaps. Their differences between two substrates under one metal beat predicting none, though for electrons only narrowly without the gaps of over 5 eV, but those between two metals on one substrate didn't: they were 0.44 eV off against 0.38, though 70% of those measured at 0.2 eV or more had the right sign. The works were compared with those of 62 pairs, mostly from liquid drops on ceramics or glass and then raised by 28% (the median by which the solid metals' calculated surface energies exceed their liquids' measured surface tensions), and were 0.76 J/m² too high on average, most of all on nitrides, SiC and diamond, and their differences were worse than predicting none (1.04 against 0.54 J/m²). The dipole is unchecked. Where two metals' barriers were calculated to differ by 0.65 eV or more, the measured difference was typically a third of that, so a ranking of metals is the calculation's, and may not hold in real contacts. The 25 electron barriers that were calculated at 0.6 eV or less, with 1.5 eV or more for holes, were 0.5 eV too low on average. About a fifth of the library was added after this comparison: most of its magnets, ordered alloys and semimetals, every crystal of over 24 atoms, and those with Pr, Nd or a noble gas. Eleven electron barriers with those metals, seven of them Cr's, were then 0.77 eV off, or 0.43 without Cr on BN, which was 2.2 eV too low. Three more were stopped unfinished.", "properties": {"electron barrier": {"bar": "missed, with an error in a change of substrate of 0.63 eV, against a bar of 0.40 and 1.31 for predicting no change", "least_change_taken_as_resolved": "0.65 eV"}, "hole barrier": {"bar": "missed, with an error in a change of substrate of 0.80 eV, against a bar of 0.40 and 1.71 for predicting no change", "least_change_taken_as_resolved": "0.8 eV"}}, "failed": {"a barrier's change between two metals on one substrate": "an error of 0.44 eV, against a bar of 0.40 and 0.38 for predicting no change", "work of separation": "an error in a change of 1.04 J/m², against a bar of 0.45 and 0.54 for predicting no change"}}, "known_limit": "Against measurements of liquid metals on crystals with a gap, this method's works of separation did worse than predicting no change. They are those of ideal, clean faces, and can be many times the measured ones, above all on diamond, SiC and nitrides.", "warnings": ["Nothing tests how far the two crystals would react in time, or whether this interface could be grown. Other faces, endings or oxygen contents can give very different values."], "caution": "Some of these results are doubtful; see the notes after them.", "substrate": {"formula": "Ca2SnO4", "space_group": "Pbam", "lattice_lengths_A": [5.748, 9.68, 3.268], "face": "(101)", "cells_in_the_ending": 1, "outer_planes_before_relaxing": "O, CaO at 0.5 Å, CaSn at 0.9 Å, O₂ at 1.3 Å (the cut goes through a plane of O₃, and leaves it partly filled, with O)", "on_the_relaxed_bare_face": "each element's outermost atom lies at a depth of 0.0 Å for O, 0.2 Å for Ca and 0.6 Å for Sn", "hse06_gap_eV": 4.47, "r2scan_rvv10_gap_without_spin_orbit_coupling_eV": 3.46, "spin_orbit_coupling_included": true, "bare_ionisation_energy_eV": 6.29, "bare_electron_affinity_eV": 1.82}, "film": {"formula": "LaSb", "space_group": "Fm-3m", "lattice_lengths_A": [6.539, 6.539, 6.539], "face": "(100)", "cells_in_the_ending": 1, "outer_planes_before_relaxing": "LaSb, LaSb at 3.3 Å", "on_the_relaxed_bare_face": "each element's outermost atom lies at a depth of 0.0 Å for Sb and 0.1 Å for La", "note": "The lattice lengths are the unstrained crystal's, and the bare levels the strained film's.", "bare_work_function_eV": 3.9}, "fit": "6 cells of LaSb(100) on 2 of Ca₂SnO₄(101), with [001] along [10-1], in 128.0 Å² and 230 atoms; the film is strained by +1.1% and −1.3% in the plane and +0.3% along its normal", "values": {"electron_barrier_eV": 0.82, "hole_barrier_eV": 3.66, "work_of_separation_J_per_m2": 0.87, "shortest_distance_across_A": 2.28, "interface_dipole_eV": 1.26}, "standard_errors": {"electron_barrier_eV": 0.15, "hole_barrier_eV": 0.15, "interface_dipole_eV": 0.15}, "definitions": {"electron_barrier_eV": "The substrate's conduction edge less the Fermi level.", "hole_barrier_eV": "The Fermi level less the substrate's valence edge.", "work_of_separation_J_per_m2": "The energy to part the interface into two relaxed slabs, with the film still strained.", "shortest_distance_across_A": "The shortest distance between an atom of the substrate and one of the film.", "interface_dipole_eV": "How far joining raises the film's levels against the substrate's, from where a common vacuum level puts them.", "standard_errors": "Rough allowances for tied endings, a field in a slab, charge in r²SCAN's bands or a semimetal's gap on the k-mesh. They aren't statistical, and leave out the method's own error."}, "search": ["the learned potential PET-MAD, with D3's dispersion, relaxed 32 placings, and has a work of separation of 0.93 J/m² for this one", "Ca₂SnO₄ ends, before relaxing and in one cell of its face, in O, CaO at 0.5 Å, CaSn at 0.9 Å, O₂ at 1.3 Å (the cut goes through a plane of O₃, and leaves it partly filled, with O)", "LaSb ends, before relaxing and in one cell of its face, in LaSb, LaSb at 3.3 Å"], "other_endings": [], "bonding": "shortest distance across 2.28 Å (La–O, the film's atom first); contacts within 1.17 times their covalent radii and 0.7 Å of both atoms' shortest: La–O 4.7 per nm² at 2.28–2.83 Å, Sb–Ca 5.5 per nm² at 3.05–3.66 Å, Sb–Sn 0.8 per nm² at 3.08 Å, La–Ca 1.6 per nm² at 3.40–4.22 Å", "structure": {"cell_A": [[6.612, 0.0, 0.0], [0.0, 19.361, 0.0], [0.0, 0.0, 43.2]], "symbols": "O O Ca Sn Ca O O O O Ca Sn Ca O O O O Ca Sn Ca O O O O Ca Sn Ca O O O O Ca Sn Ca O O O O Ca Sn Ca O O O O Ca Sn Ca O O O O Ca Sn Ca O O O O Ca Sn Ca O O O O Ca Sn Ca O O O O Ca Sn Ca O O O O Ca Sn Ca O O O O Ca Sn Ca O O O O Ca Sn Ca O O O O Ca Sn Ca O O O O Ca Sn Ca O O O O Ca Sn Ca O O O O Ca Sn Ca O O O O Ca Sn Ca O O O O Ca Sn Ca O O O O Ca Sn Ca O O O O Ca Sn Ca O O O O Ca Sn Ca O O O O Ca Sn Ca O O O O Ca Sn Ca O O O O Ca Sn Ca O O La Sb La Sb La Sb La Sb La Sb La Sb La Sb La Sb La Sb La Sb La Sb La Sb La Sb La Sb La Sb La Sb La Sb La Sb La Sb La Sb La Sb La Sb La Sb La Sb", "substrate_atoms": 182, "positions_from_the_learned_potential_A": [[1.82, 4.42, 6.65], [5.6, 3.1, 6.66], [2.65, 6.39, 6.88], [6.51, 4.74, 7.21], [3.4, 2.91, 7.11], [0.43, 6.71, 7.32], [4.24, 0.36, 7.82], [4.54, 5.5, 7.81], [1.66, 1.76, 8.1], [5.3, 7.93, 8.22], [2.44, 0.05, 8.67], [6.0, 1.69, 8.46], [2.93, 7.76, 8.72], [0.11, 4.41, 9.25], [0.43, 9.14, 9.25], [4.08, 3.01, 9.41], [1.09, 6.63, 9.68], [4.74, 4.87, 9.85], [1.83, 3.11, 10.04], [5.44, 6.75, 10.25], [2.65, 0.42, 10.67], [2.83, 5.35, 10.64], [0.0, 1.85, 10.85], [3.62, 7.9, 11.1], [0.64, 19.35, 11.3], [4.36, 1.8, 11.44], [1.34, 7.8, 11.68], [5.1, 4.36, 11.92], [5.33, 9.21, 12.05], [2.47, 2.97, 12.3], [6.11, 6.6, 12.49], [3.15, 4.84, 12.69], [0.2, 3.08, 12.89], [3.84, 6.71, 13.08], [0.98, 0.48, 13.34], [1.21, 5.32, 13.47], [4.97, 1.87, 13.72], [2.0, 7.92, 13.91], [5.65, 0.0, 14.11], [2.7, 1.76, 14.31], [6.34, 7.81, 14.5], [3.48, 4.36, 14.76], [3.71, 9.21, 14.89], [0.86, 2.97, 15.15], [4.5, 6.6, 15.33], [1.54, 4.84, 15.53], [5.2, 3.08, 15.73], [2.22, 6.71, 15.92], [5.98, 0.48, 16.18], [6.21, 5.32, 16.31], [3.35, 1.87, 16.57], [0.38, 7.92, 16.76], [4.04, 0.0, 16.95], [1.08, 1.76, 17.15], [4.72, 7.81, 17.34], [1.87, 4.36, 17.6], [2.1, 9.21, 17.73], [5.85, 2.97, 17.99], [2.88, 6.6, 18.18], [6.54, 4.84, 18.37], [3.58, 3.08, 18.57], [0.61, 6.71, 18.76], [4.36, 0.48, 19.02], [4.6, 5.3, 19.17], [1.76, 1.88, 19.44], [5.37, 7.94, 19.57], [2.44, 19.35, 19.76], [6.1, 1.8, 19.98], [3.09, 7.86, 20.19], [0.31, 4.36, 20.43], [0.42, 9.29, 20.49], [4.31, 2.97, 20.86], [1.31, 6.58, 20.96], [5.0, 4.88, 21.2], [2.08, 3.14, 21.4], [5.66, 6.76, 21.57], [2.71, 0.49, 21.85], [3.1, 5.38, 22.0], [0.21, 1.99, 22.4], [3.72, 8.02, 22.45], [0.75, 0.07, 22.5], [4.46, 1.68, 22.84], [1.45, 7.89, 22.88], [5.47, 4.45, 23.24], [5.47, 9.3, 23.55], [2.91, 3.09, 23.66], [6.47, 6.62, 23.78], [3.57, 4.99, 24.04], [0.69, 3.33, 24.18], [4.23, 6.96, 24.34], [1.59, 5.34, 24.64], [1.82, 14.1, 6.65], [5.6, 12.78, 6.66], [2.65, 16.07, 6.88], [6.51, 14.42, 7.21], [3.4, 12.59, 7.11], [0.43, 16.39, 7.32], [4.24, 10.04, 7.82], [4.54, 15.18, 7.81], [1.66, 11.44, 8.1], [5.3, 17.61, 8.22], [2.44, 9.73, 8.67], [6.0, 11.37, 8.46], [2.93, 17.44, 8.72], [0.11, 14.1, 9.25], [0.43, 18.82, 9.25], [4.08, 12.69, 9.41], [1.09, 16.31, 9.68], [4.74, 14.55, 9.85], [1.83, 12.79, 10.04], [5.44, 16.43, 10.25], [2.65, 10.1, 10.67], [2.83, 15.03, 10.64], [0.0, 11.53, 10.85], [3.62, 17.58, 11.1], [0.64, 9.67, 11.3], [4.36, 11.48, 11.44], [1.34, 17.48, 11.68], [5.1, 14.05, 11.92], [5.33, 18.89, 12.05], [2.47, 12.65, 12.3], [6.11, 16.28, 12.49], [3.15, 14.52, 12.69], [0.2, 12.76, 12.89], [3.84, 16.39, 13.08], [0.98, 10.16, 13.34], [1.21, 15.0, 13.47], [4.97, 11.55, 13.72], [2.0, 17.6, 13.91], [5.65, 9.68, 14.11], [2.7, 11.44, 14.31], [6.34, 17.49, 14.5], [3.48, 14.05, 14.76], [3.71, 18.89, 14.89], [0.86, 12.65, 15.15], [4.5, 16.28, 15.33], [1.54, 14.52, 15.53], [5.2, 12.76, 15.73], [2.22, 16.39, 15.92], [5.98, 10.16, 16.18], [6.21, 15.0, 16.31], [3.35, 11.55, 16.57], [0.38, 17.6, 16.76], [4.04, 9.68, 16.95], [1.08, 11.44, 17.15], [4.72, 17.49, 17.34], [1.87, 14.05, 17.6], [2.1, 18.89, 17.73], [5.85, 12.65, 17.99], [2.88, 16.28, 18.18], [6.54, 14.52, 18.37], [3.58, 12.76, 18.57], [0.61, 16.39, 18.76], [4.36, 10.16, 19.02], [4.61, 15.0, 19.15], [1.72, 11.58, 19.41], [5.34, 17.58, 19.64], [2.42, 9.71, 19.77], [6.03, 11.46, 19.99], [3.05, 17.5, 20.28], [0.22, 13.97, 20.44], [0.5, 18.9, 20.54], [4.2, 12.58, 20.82], [1.19, 16.06, 21.02], [4.9, 14.47, 21.19], [1.94, 12.69, 21.4], [5.57, 16.35, 21.66], [2.64, 10.26, 21.89], [3.01, 14.98, 21.75], [0.04, 11.57, 22.37], [3.65, 17.66, 22.57], [0.65, 9.65, 22.51], [4.32, 11.44, 23.03], [1.54, 18.23, 23.93], [4.81, 13.77, 23.2], [5.47, 18.9, 22.99], [2.36, 12.62, 24.06], [6.24, 16.75, 23.86], [2.96, 14.59, 23.81], [0.12, 13.24, 24.02], [4.09, 16.11, 24.52], [1.06, 15.13, 23.33], [4.89, 5.49, 36.38], [1.58, 5.49, 36.55], [1.59, 5.49, 33.26], [4.88, 5.49, 33.22], [4.86, 5.55, 30.01], [1.55, 5.51, 30.1], [1.62, 5.58, 26.9], [4.93, 5.35, 26.79], [4.89, 11.95, 36.38], [1.58, 11.94, 36.55], [1.59, 11.94, 33.26], [4.88, 11.94, 33.22], [4.97, 11.91, 29.84], [1.66, 11.96, 29.91], [1.95, 11.93, 26.51], [5.12, 12.01, 26.53], [1.58, 8.72, 36.38], [4.89, 8.72, 36.55], [4.89, 8.71, 33.26], [1.57, 8.71, 33.22], [1.59, 8.76, 29.84], [4.89, 8.73, 29.93], [4.84, 8.66, 25.89], [1.54, 8.78, 26.51], [4.89, 18.4, 36.38], [1.58, 18.4, 36.55], [1.59, 18.39, 33.26], [4.88, 18.39, 33.22], [4.9, 18.38, 29.95], [1.59, 18.39, 29.96], [1.69, 18.47, 26.33], [4.96, 18.54, 26.66], [1.58, 15.17, 36.38], [4.89, 15.17, 36.55], [4.89, 15.17, 33.26], [1.57, 15.17, 33.22], [1.56, 15.18, 29.94], [4.86, 15.17, 29.99], [4.68, 15.34, 26.74], [1.39, 15.19, 26.67], [1.58, 2.26, 36.38], [4.89, 2.26, 36.55], [4.89, 2.26, 33.26], [1.57, 2.26, 33.22], [1.52, 2.23, 30.05], [4.83, 2.28, 30.12], [4.74, 2.25, 27.04], [1.43, 2.23, 26.92]], "relaxed_positions_A": [[1.82, 4.42, 6.65], [5.6, 3.1, 6.66], [2.65, 6.39, 6.88], [6.51, 4.74, 7.21], [3.4, 2.91, 7.11], [0.43, 6.71, 7.32], [4.24, 0.36, 7.82], [4.54, 5.5, 7.81], [1.66, 1.76, 8.1], [5.3, 7.93, 8.22], [2.44, 0.05, 8.67], [6.0, 1.69, 8.46], [2.93, 7.76, 8.72], [0.11, 4.41, 9.25], [0.43, 9.14, 9.25], [4.08, 3.01, 9.41], [1.09, 6.63, 9.68], [4.74, 4.87, 9.85], [1.83, 3.11, 10.04], [5.44, 6.75, 10.25], [2.65, 0.42, 10.67], [2.83, 5.35, 10.64], [0.0, 1.85, 10.85], [3.62, 7.9, 11.1], [0.64, 19.35, 11.3], [4.36, 1.8, 11.44], [1.34, 7.8, 11.68], [5.1, 4.36, 11.92], [5.33, 9.21, 12.05], [2.47, 2.97, 12.3], [6.11, 6.6, 12.49], [3.15, 4.84, 12.69], [0.2, 3.08, 12.89], [3.84, 6.71, 13.08], [0.98, 0.48, 13.34], [1.21, 5.32, 13.47], [4.97, 1.87, 13.72], [2.0, 7.92, 13.91], [5.65, 0.0, 14.11], [2.7, 1.76, 14.31], [6.34, 7.81, 14.5], [3.48, 4.36, 14.76], [3.71, 9.21, 14.89], [0.86, 2.97, 15.15], [4.5, 6.6, 15.33], [1.54, 4.84, 15.53], [5.2, 3.08, 15.73], [2.22, 6.71, 15.92], [5.98, 0.48, 16.18], [6.21, 5.32, 16.31], [3.35, 1.87, 16.57], [0.38, 7.92, 16.76], [4.04, 0.0, 16.95], [1.08, 1.76, 17.15], [4.72, 7.81, 17.34], [1.87, 4.36, 17.6], [2.1, 9.21, 17.73], [5.85, 2.97, 17.99], [2.88, 6.6, 18.18], [6.54, 4.84, 18.37], [3.58, 3.08, 18.57], [0.61, 6.71, 18.76], [4.36, 0.48, 19.02], [4.6, 5.3, 19.14], [1.76, 1.88, 19.42], [5.37, 7.94, 19.58], [2.44, 19.35, 19.78], [6.1, 1.8, 19.99], [3.09, 7.85, 20.16], [0.3, 4.36, 20.42], [0.42, 9.29, 20.48], [4.3, 2.98, 20.84], [1.31, 6.59, 20.97], [4.99, 4.88, 21.2], [2.07, 3.13, 21.4], [5.66, 6.76, 21.56], [2.69, 0.51, 21.85], [3.09, 5.39, 21.97], [0.2, 1.99, 22.38], [3.72, 8.02, 22.44], [0.74, 0.08, 22.5], [4.45, 1.69, 22.85], [1.45, 7.89, 22.85], [5.45, 4.47, 23.22], [5.47, 9.27, 23.51], [2.88, 3.11, 23.63], [6.46, 6.67, 23.8], [3.54, 5.01, 24.03], [0.66, 3.35, 24.17], [4.19, 6.96, 24.33], [1.57, 5.35, 24.63], [1.82, 14.1, 6.65], [5.6, 12.78, 6.66], [2.65, 16.07, 6.88], [6.51, 14.42, 7.21], [3.4, 12.59, 7.11], [0.43, 16.39, 7.32], [4.24, 10.04, 7.82], [4.54, 15.18, 7.81], [1.66, 11.44, 8.1], [5.3, 17.61, 8.22], [2.44, 9.73, 8.67], [6.0, 11.37, 8.46], [2.93, 17.44, 8.72], [0.11, 14.1, 9.25], [0.43, 18.82, 9.25], [4.08, 12.69, 9.41], [1.09, 16.31, 9.68], [4.74, 14.55, 9.85], [1.83, 12.79, 10.04], [5.44, 16.43, 10.25], [2.65, 10.1, 10.67], [2.83, 15.03, 10.64], [0.0, 11.53, 10.85], [3.62, 17.58, 11.1], [0.64, 9.67, 11.3], [4.36, 11.48, 11.44], [1.34, 17.48, 11.68], [5.1, 14.05, 11.92], [5.33, 18.89, 12.05], [2.47, 12.65, 12.3], [6.11, 16.28, 12.49], [3.15, 14.52, 12.69], [0.2, 12.76, 12.89], [3.84, 16.39, 13.08], [0.98, 10.16, 13.34], [1.21, 15.0, 13.47], [4.97, 11.55, 13.72], [2.0, 17.6, 13.91], [5.65, 9.68, 14.11], [2.7, 11.44, 14.31], [6.34, 17.49, 14.5], [3.48, 14.05, 14.76], [3.71, 18.89, 14.89], [0.86, 12.65, 15.15], [4.5, 16.28, 15.33], [1.54, 14.52, 15.53], [5.2, 12.76, 15.73], [2.22, 16.39, 15.92], [5.98, 10.16, 16.18], [6.21, 15.0, 16.31], [3.35, 11.55, 16.57], [0.38, 17.6, 16.76], [4.04, 9.68, 16.95], [1.08, 11.44, 17.15], [4.72, 17.49, 17.34], [1.87, 14.05, 17.6], [2.1, 18.89, 17.73], [5.85, 12.65, 17.99], [2.88, 16.28, 18.18], [6.54, 14.52, 18.37], [3.58, 12.76, 18.57], [0.61, 16.39, 18.76], [4.36, 10.16, 19.02], [4.62, 15.0, 19.12], [1.72, 11.57, 19.39], [5.35, 17.58, 19.67], [2.42, 9.72, 19.78], [6.03, 11.46, 20.0], [3.06, 17.5, 20.28], [0.23, 13.97, 20.42], [0.5, 18.9, 20.53], [4.2, 12.59, 20.8], [1.2, 16.06, 21.04], [4.91, 14.47, 21.18], [1.95, 12.68, 21.42], [5.57, 16.35, 21.65], [2.65, 10.25, 21.86], [3.02, 14.97, 21.72], [0.04, 11.56, 22.35], [3.64, 17.66, 22.59], [0.66, 9.65, 22.52], [4.32, 11.44, 23.05], [1.53, 18.22, 23.9], [4.85, 13.78, 23.18], [5.46, 18.92, 22.95], [2.38, 12.62, 23.93], [6.25, 16.74, 23.87], [2.98, 14.58, 23.79], [0.15, 13.23, 24.02], [4.09, 16.1, 24.51], [1.07, 15.14, 23.3], [4.87, 5.49, 36.39], [1.57, 5.49, 36.56], [1.57, 5.48, 33.26], [4.87, 5.48, 33.23], [4.84, 5.53, 30.04], [1.53, 5.49, 30.1], [1.59, 5.56, 26.9], [4.91, 5.34, 26.77], [4.87, 11.94, 36.39], [1.57, 11.94, 36.56], [1.57, 11.94, 33.26], [4.87, 11.94, 33.23], [4.94, 11.89, 29.88], [1.64, 11.94, 29.92], [1.88, 11.91, 26.63], [5.09, 11.97, 26.51], [1.57, 8.71, 36.39], [4.87, 8.71, 36.56], [4.88, 8.71, 33.26], [1.56, 8.71, 33.23], [1.57, 8.73, 29.88], [4.87, 8.7, 29.88], [4.78, 8.63, 25.92], [1.48, 8.78, 26.47], [4.87, 18.39, 36.39], [1.57, 18.39, 36.56], [1.57, 18.39, 33.26], [4.87, 18.39, 33.23], [4.88, 18.36, 29.96], [1.59, 18.37, 29.92], [1.68, 18.43, 26.36], [4.99, 18.51, 26.66], [1.57, 15.17, 36.39], [4.87, 15.17, 36.56], [4.88, 15.16, 33.26], [1.56, 15.16, 33.23], [1.56, 15.17, 29.96], [4.86, 15.15, 29.99], [4.69, 15.3, 26.74], [1.4, 15.14, 26.65], [1.57, 2.26, 36.39], [4.87, 2.26, 36.56], [4.88, 2.25, 33.26], [1.56, 2.25, 33.23], [1.53, 2.22, 30.06], [4.83, 2.26, 30.09], [4.75, 2.23, 27.02], [1.43, 2.22, 26.89]], "largest_force_eV_per_A": 0.011}, "notes_on_the_results": {"warnings": ["Ca₂SnO₄'s bare levels, and so the dipole, are those of its partly filled plane, and may be far from a real surface's. So may the line-up, where the crystals hardly bond.", "LaSb has few states at its Fermi level, which its faces, strain or doping can therefore move, and it's calculated without spin–orbit coupling. On this k-mesh its slab shows a gap of 0.30 eV, within which that level is unsure, and the standard errors allow half of it.", "The joined cell has rearranged, moving an atom of O in Ca₂SnO₄ by 1.6 Å, and another search could end elsewhere."]}, "run_times": ["structure search with the learned potential PET-MAD and D3 (230 atoms): 501 s on 16 vCPUs (Intel Xeon).", "r²SCAN+rVV10 potentials and edges of a bulk crystal in our DFT code (14 atoms): 17 s on 16 vCPUs (Intel Xeon).", "HSE06 band edges of a bulk crystal in our DFT code (14 atoms): 13 s on 16 vCPUs (AMD EPYC).", "r²SCAN+rVV10 relaxation of a slab in our DFT code, 3 runs (48 to 230 atoms): 140 to 2,688 s each on 16 vCPUs (AMD EPYC, Intel Xeon).", "r²SCAN+rVV10 single point of a slab in our DFT code, 2 runs (182 to 230 atoms): 177 to 687 s each on 60 vCPUs (AMD EPYC, Intel Xeon).", "r²SCAN+rVV10 single point of a slab in our DFT code (48 atoms): 114 s on 16 vCPUs (AMD EPYC)."]}